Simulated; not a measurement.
{"material": "P6₃/mmc InGaO₃(11-20) on R3m BaTiO₃(11-20)", "family": "junctions of semiconductors and insulators", "design": {"substrate": "BaTiO3 R3m", "film": "InGaO3", "fit": 1}, "method": "One abrupt interface between two stoichiometric slabs in vacuum, at 0 K, with the film strained to the substrate. Indices are on the axes of each space group's standard setting. Each crystal was relaxed beforehand in r²SCAN+rVV10 in VASP. The learned potential PET-MAD ranked its faces and endings, and with D3 chose the arrangement, and but for magnetic metals and some other magnets set the film's thinning and inner displacements and each slab's far face, which DFT holds as they are. r²SCAN+rVV10 in our DFT code (PAW, 480 eV, dipole correction) relaxed up to 6 Å on each side of the interface, and the same atoms of each slab alone, for up to three pairs of endings. The values are those of the pair with the highest work of separation less the cost of its two cuts, which is the potential's less what the bare slabs gain in DFT. Band edges are those of the unstrained bulk crystals in HSE06, plus any spin–orbit shift from r²SCAN in VASP, lined up by the atoms' potentials in each slab's middle, and followed to the interface along any field there.", "check_against_measurements": {"summary": "The valence offsets were compared with published measurements on 103 pairs, whatever face was measured, and the conduction offsets on 40, many of them derived from measured gaps. They were 0.91 and 0.93 eV off (root mean square). Half of the valence offsets were within 0.38 eV, but 19 missed by over 1 eV, and the worst by 3.9 eV. Sorted afterwards, those with a face that is said to be made neutral by a partly filled plane, or with a warning of a field, did no better than predicting no change, and those with a gap of over 6 eV were about 1.2 eV off. The work and the dipole are unchecked. About a fifth of the library was added after this comparison: most of its magnets, ordered alloys and semimetals, every crystal of over 24 atoms, and those with Pr, Nd or a noble gas.", "properties": {"valence offset": {"bar": "missed, with a mean error in a change of 0.92 eV, against a bar of 0.35 and 1.76 for predicting no change", "least_change_taken_as_resolved": "0.95 eV"}, "conduction offset": {"bar": "missed, with a mean error in a change of 0.70 eV, against a bar of 0.35 and 1.42 for predicting no change", "least_change_taken_as_resolved": "0.95 eV"}}}, "warnings": ["Nothing tests how far the two crystals would react in time, or whether this interface could be grown. Other faces, endings or oxygen contents can give very different values."], "caution": "Some of these results are doubtful; see the notes after them.", "substrate": {"formula": "BaTiO3", "space_group": "R3m", "lattice_lengths_A": [5.654, 5.654, 6.944], "face": "(11-20)", "cells_in_the_ending": 1, "outer_planes_before_relaxing": "O, BaTiO at 1.4 Å, O₂ at 2.8 Å (the cut goes through a plane of O₂, and leaves it partly filled, with O)", "on_the_relaxed_bare_face": "each element's outermost atom lies at a depth of 0.0 Å for O, 1.0 Å for Ba and 1.2 Å for Ti", "hse06_gap_eV": 3.67, "r2scan_rvv10_gap_without_spin_orbit_coupling_eV": 2.6, "spin_orbit_coupling_included": true, "bare_ionisation_energy_eV": 7.01, "bare_electron_affinity_eV": 3.35}, "film": {"formula": "InGaO3", "space_group": "P6_3/mmc", "lattice_lengths_A": [3.322, 3.322, 12.027], "face": "(11-20)", "cells_in_the_ending": 1, "outer_planes_before_relaxing": "In₂Ga₂O₆, In₂Ga₂O₆ at 1.7 Å", "on_the_relaxed_bare_face": "each element's outermost atom lies at a depth of 0.0 Å for O, 0.2 Å for In and 0.3 Å for Ga", "note": "The lattice lengths are the unstrained crystal's, and the bare levels the strained film's.", "hse06_gap_eV": 3.3, "r2scan_rvv10_gap_without_spin_orbit_coupling_eV": 2.19, "spin_orbit_coupling_included": true, "bare_ionisation_energy_eV": 7.21, "bare_electron_affinity_eV": 3.91}, "fit": "1 cell of InGaO₃(11-20) on 3 of BaTiO₃(11-20), with [1-100] along [1-102], in 68.0 Å² and 215 atoms; the film is strained by −0.2% and −1.6% in the plane and +1.1% along its normal", "values": {"valence_offset_eV": -0.41, "conduction_offset_eV": -0.78, "work_of_separation_J_per_m2": 1.43, "shortest_distance_across_A": 1.89, "interface_dipole_eV": -0.22, "alignment": "staggered (type II), with the lower conduction edge in InGaO₃ and the higher valence edge in BaTiO₃"}, "standard_errors": {}, "definitions": {"valence_offset_eV": "The film's valence edge less the substrate's.", "conduction_offset_eV": "The film's conduction edge less the substrate's.", "work_of_separation_J_per_m2": "The energy to part the interface into two relaxed slabs, with the film still strained.", "shortest_distance_across_A": "The shortest distance between an atom of the substrate and one of the film.", "interface_dipole_eV": "How far joining raises the film's levels against the substrate's, from where a common vacuum level puts them."}, "search": ["the learned potential PET-MAD, with D3's dispersion, relaxed 32 placings, and has a work of separation of 1.46 J/m² for this one", "BaTiO₃ ends, before relaxing and in one cell of its face, in O, BaTiO at 1.4 Å, O₂ at 2.8 Å (the cut goes through a plane of O₂, and leaves it partly filled, with O)", "InGaO₃ ends, before relaxing and in one cell of its face, in In₂Ga₂O₆, In₂Ga₂O₆ at 1.7 Å"], "other_endings": [], "bonding": "shortest distance across 1.89 Å (Ga–O, the film's atom first); contacts within 1.17 times their covalent radii and 0.7 Å of both atoms' shortest: Ga–O 1.5 per nm² at 1.89 Å, In–O 4.4 per nm² at 2.08–2.34 Å, O–Ti 2.9 per nm² at 2.26–2.31 Å, O–Ba 7.4 per nm² at 2.77–2.99 Å, Ga–Ba 1.5 per nm² at 3.13 Å", "structure": {"cell_A": [[0.015, 5.664, 0.0], [-12.005, 0.0, 0.0], [0.0, 0.0, 51.2]], "symbols": "O Ba Ti O O O Ba Ti O O O Ba Ti O O O Ba Ti O O O Ba Ti O O O Ba Ti O O O Ba Ti O O O Ba Ti O O O Ba Ti O O O Ba Ti O O O Ba Ti O O O Ba Ti O O O Ba Ti O O O Ba Ti O O O Ba Ti O O O Ba Ti O O O Ba Ti O O O Ba Ti O O O Ba Ti O O O Ba Ti O O O Ba Ti O O In In Ga Ga O O O O O O In In Ga Ga O O O O O O In In Ga Ga O O O O O O In In Ga Ga O O O O O O In In Ga Ga O O O O O O In In Ga Ga O O O O O O In In Ga Ga O O O O O O In In Ga Ga O O O O O O In In Ga Ga O O O O O O In In Ga Ga O O O O O O In In Ga Ga O O O O O O", "substrate_atoms": 105, "positions_from_the_learned_potential_A": [[-6.03, 4.23, 6.74], [-4.01, 5.64, 7.78], [-6.0, 3.03, 8.0], [-4.04, 2.67, 7.92], [-6.03, 4.16, 9.41], [-6.05, 1.24, 9.26], [-4.0, 2.82, 10.77], [-5.95, 0.08, 10.72], [-4.06, 5.61, 10.72], [-6.04, 1.34, 12.14], [-6.03, 4.17, 12.17], [-3.99, 5.66, 13.57], [-5.96, 2.89, 13.57], [-4.06, 2.77, 13.57], [-6.03, 4.17, 14.97], [-6.04, 1.34, 15.0], [-4.0, 2.83, 16.4], [-5.96, 0.05, 16.4], [-4.05, 5.6, 16.4], [-6.04, 1.34, 17.79], [-6.03, 4.17, 17.83], [-3.99, 5.66, 19.22], [-5.96, 2.89, 19.22], [-4.06, 2.77, 19.22], [-6.04, 4.16, 20.59], [-6.04, 1.34, 20.66], [-4.0, 2.83, 21.99], [-5.98, 0.07, 22.08], [-4.09, 5.61, 22.08], [-6.08, 1.34, 23.49], [-6.09, 4.17, 23.43], [-4.01, 5.64, 24.88], [-5.84, 2.94, 24.85], [-4.03, 2.81, 24.67], [-6.0, 4.23, 26.1], [-2.03, 4.23, 6.74], [-0.0, 5.64, 7.78], [-2.0, 3.03, 8.0], [-0.04, 2.67, 7.92], [-2.03, 4.16, 9.41], [-2.04, 1.24, 9.26], [0.0, 2.82, 10.77], [-1.94, 0.08, 10.72], [-0.06, 5.61, 10.72], [-2.04, 1.34, 12.14], [-2.03, 4.17, 12.17], [0.01, 5.66, 13.57], [-1.95, 2.89, 13.57], [-0.06, 2.77, 13.57], [-2.03, 4.17, 14.97], [-2.04, 1.34, 15.0], [0.0, 2.83, 16.4], [-1.96, 0.05, 16.4], [-0.05, 5.6, 16.4], [-2.04, 1.34, 17.79], [-2.03, 4.17, 17.83], [0.01, 5.66, 19.22], [-1.95, 2.89, 19.22], [-0.06, 2.77, 19.22], [-2.03, 4.17, 20.59], [-2.04, 1.33, 20.65], [-11.97, 2.84, 22.04], [-1.92, 0.05, 22.05], [-0.06, 5.61, 22.07], [-2.04, 1.31, 23.46], [-2.01, 4.13, 23.37], [-0.21, 0.17, 25.11], [-2.02, 2.94, 24.79], [0.0, 2.81, 24.96], [-2.08, 4.28, 25.96], [-10.03, 4.23, 6.74], [-8.01, 5.64, 7.78], [-10.0, 3.03, 8.0], [-8.04, 2.67, 7.92], [-10.03, 4.16, 9.41], [-10.05, 1.24, 9.26], [-8.0, 2.82, 10.77], [-9.95, 0.08, 10.72], [-8.06, 5.61, 10.72], [-10.04, 1.34, 12.14], [-10.04, 4.17, 12.17], [-7.99, 5.66, 13.57], [-9.96, 2.89, 13.57], [-8.06, 2.77, 13.57], [-10.04, 4.17, 14.97], [-10.04, 1.34, 15.0], [-8.0, 2.83, 16.4], [-9.97, 0.05, 16.4], [-8.06, 5.6, 16.4], [-10.04, 1.34, 17.79], [-10.04, 4.17, 17.83], [-7.99, 5.66, 19.22], [-9.96, 2.89, 19.22], [-8.06, 2.77, 19.22], [-10.04, 4.15, 20.58], [-10.04, 1.34, 20.69], [-8.0, 2.85, 22.05], [-9.94, 0.12, 22.14], [-8.05, 5.62, 22.05], [-10.02, 1.3, 23.52], [-9.99, 4.1, 23.38], [-7.88, 0.13, 25.07], [-10.05, 3.2, 24.93], [-8.17, 2.79, 25.27], [-10.08, 4.78, 25.84], [-6.71, 3.23, 44.26], [-0.7, 3.16, 44.26], [-4.02, 1.65, 44.18], [-10.01, 4.74, 44.18], [-4.39, 3.47, 44.35], [-10.39, 2.93, 44.36], [-5.89, 1.31, 44.46], [-8.13, 4.81, 44.43], [-11.89, 5.09, 44.46], [-2.13, 1.59, 44.42], [-7.14, 0.37, 42.81], [-1.14, 0.36, 42.81], [-4.04, 4.27, 42.71], [-10.05, 2.12, 42.7], [-3.96, 0.49, 42.69], [-9.96, 0.24, 42.69], [-6.01, 4.28, 42.53], [-8.08, 2.27, 42.8], [-0.01, 2.11, 42.53], [-2.07, 4.13, 42.8], [-7.12, 3.21, 41.01], [-1.12, 3.19, 41.01], [-4.08, 1.37, 41.0], [-10.08, 5.03, 40.99], [-3.99, 3.28, 41.05], [-10.0, 3.12, 41.05], [-6.03, 1.35, 41.06], [-8.12, 5.11, 41.01], [-0.02, 5.05, 41.06], [-2.12, 1.28, 41.0], [-7.07, 0.37, 39.36], [-1.07, 0.36, 39.35], [-4.06, 4.16, 39.36], [-10.07, 2.25, 39.36], [-4.07, 0.4, 39.36], [-10.08, 0.34, 39.36], [-6.01, 4.15, 39.36], [-8.12, 2.25, 39.36], [-0.02, 2.27, 39.35], [-2.1, 4.12, 39.35], [-7.06, 3.2, 37.68], [-1.06, 3.2, 37.67], [-4.07, 1.32, 37.68], [-10.06, 5.08, 37.68], [-4.06, 3.23, 37.68], [-10.07, 3.17, 37.68], [-6.02, 1.31, 37.68], [-8.11, 5.09, 37.68], [-0.02, 5.11, 37.67], [-2.11, 1.29, 37.67], [-7.07, 0.37, 36.0], [-1.07, 0.36, 35.99], [-4.06, 4.16, 36.0], [-10.07, 2.25, 36.0], [-4.07, 0.4, 36.0], [-10.08, 0.34, 36.0], [-6.01, 4.15, 36.0], [-8.12, 2.25, 36.0], [-0.02, 2.27, 35.99], [-2.1, 4.12, 35.99], [-7.06, 3.2, 34.32], [-1.06, 3.2, 34.31], [-4.07, 1.32, 34.32], [-10.06, 5.08, 34.32], [-4.06, 3.23, 34.32], [-10.07, 3.17, 34.32], [-6.02, 1.31, 34.32], [-8.11, 5.09, 34.32], [-0.02, 5.11, 34.32], [-2.11, 1.29, 34.31], [-7.07, 0.37, 32.64], [-1.07, 0.36, 32.64], [-4.06, 4.16, 32.64], [-10.07, 2.25, 32.64], [-4.07, 0.4, 32.64], [-10.08, 0.34, 32.64], [-6.01, 4.15, 32.64], [-8.12, 2.25, 32.64], [-0.02, 2.27, 32.64], [-2.1, 4.12, 32.64], [-6.98, 3.16, 30.96], [-1.09, 3.2, 30.99], [-4.05, 1.36, 30.93], [-10.03, 5.01, 31.03], [-4.12, 3.27, 30.97], [-10.07, 3.08, 30.88], [-6.01, 1.24, 30.95], [-8.11, 5.02, 30.99], [-11.96, 5.02, 31.09], [-2.11, 1.3, 30.92], [-7.12, 0.27, 29.31], [-0.76, 0.35, 29.38], [-4.11, 4.35, 29.36], [-10.03, 2.14, 29.24], [-4.2, 0.62, 29.09], [-10.22, 0.3, 29.38], [-6.03, 4.13, 29.23], [-7.97, 2.17, 29.21], [-0.2, 2.32, 29.13], [-2.13, 4.43, 29.54], [-7.33, 3.21, 27.45], [-1.51, 3.36, 27.75], [-4.11, 1.68, 27.5], [-10.13, 4.76, 27.74], [-3.71, 3.37, 27.9], [-9.9, 2.9, 27.59], [-5.76, 1.61, 26.6], [-8.24, 5.12, 27.72], [-0.02, 4.97, 27.71], [-2.4, 1.57, 26.54]], "relaxed_positions_A": [[-6.03, 4.23, 6.74], [-4.01, 5.64, 7.78], [-6.0, 3.03, 8.0], [-4.04, 2.67, 7.92], [-6.03, 4.16, 9.41], [-6.05, 1.24, 9.26], [-4.0, 2.82, 10.77], [-5.95, 0.08, 10.72], [-4.06, 5.61, 10.72], [-6.04, 1.34, 12.14], [-6.03, 4.17, 12.17], [-3.99, 5.66, 13.57], [-5.96, 2.89, 13.57], [-4.06, 2.77, 13.57], [-6.03, 4.17, 14.97], [-6.04, 1.34, 15.0], [-4.0, 2.83, 16.4], [-5.96, 0.05, 16.4], [-4.05, 5.6, 16.4], [-6.04, 1.34, 17.79], [-6.03, 4.17, 17.83], [-3.99, 5.66, 19.22], [-5.96, 2.89, 19.22], [-4.06, 2.77, 19.22], [-6.03, 4.17, 20.61], [-6.04, 1.34, 20.67], [-4.01, 2.82, 21.98], [-5.98, 0.06, 22.06], [-4.09, 5.6, 22.09], [-6.08, 1.33, 23.5], [-6.08, 4.16, 23.45], [-4.02, 5.62, 24.89], [-5.85, 2.92, 24.84], [-4.03, 2.79, 24.69], [-6.01, 4.19, 26.11], [-2.03, 4.23, 6.74], [-0.0, 5.64, 7.78], [-2.0, 3.03, 8.0], [-0.04, 2.67, 7.92], [-2.03, 4.16, 9.41], [-2.04, 1.24, 9.26], [0.0, 2.82, 10.77], [-1.94, 0.08, 10.72], [-0.06, 5.61, 10.72], [-2.04, 1.34, 12.14], [-2.03, 4.17, 12.17], [0.01, 5.66, 13.57], [-1.95, 2.89, 13.57], [-0.06, 2.77, 13.57], [-2.03, 4.17, 14.97], [-2.04, 1.34, 15.0], [0.0, 2.83, 16.4], [-1.96, 0.05, 16.4], [-0.05, 5.6, 16.4], [-2.04, 1.34, 17.79], [-2.03, 4.17, 17.83], [0.01, 5.66, 19.22], [-1.95, 2.89, 19.22], [-0.06, 2.77, 19.22], [-2.03, 4.18, 20.6], [-2.04, 1.34, 20.66], [-11.98, 2.83, 22.04], [-1.93, 0.05, 22.04], [-0.06, 5.61, 22.08], [-2.04, 1.3, 23.47], [-2.01, 4.13, 23.37], [-0.22, 0.14, 25.09], [-2.03, 2.92, 24.77], [0.01, 2.79, 24.97], [-2.08, 4.26, 25.96], [-10.03, 4.23, 6.74], [-8.01, 5.64, 7.78], [-10.0, 3.03, 8.0], [-8.04, 2.67, 7.92], [-10.03, 4.16, 9.41], [-10.05, 1.24, 9.26], [-8.0, 2.82, 10.77], [-9.95, 0.08, 10.72], [-8.06, 5.61, 10.72], [-10.04, 1.34, 12.14], [-10.04, 4.17, 12.17], [-7.99, 5.66, 13.57], [-9.96, 2.89, 13.57], [-8.06, 2.77, 13.57], [-10.04, 4.17, 14.97], [-10.04, 1.34, 15.0], [-8.0, 2.83, 16.4], [-9.97, 0.05, 16.4], [-8.06, 5.6, 16.4], [-10.04, 1.34, 17.79], [-10.04, 4.17, 17.83], [-7.99, 5.66, 19.22], [-9.96, 2.89, 19.22], [-8.06, 2.77, 19.22], [-10.04, 4.15, 20.59], [-10.04, 1.34, 20.7], [-8.0, 2.84, 22.05], [-9.94, 0.11, 22.13], [-8.05, 5.61, 22.06], [-10.02, 1.29, 23.53], [-9.99, 4.1, 23.38], [-7.88, 0.11, 25.06], [-10.06, 3.17, 24.91], [-8.18, 2.76, 25.28], [-10.08, 4.76, 25.83], [-6.7, 3.23, 44.27], [-0.7, 3.16, 44.27], [-4.01, 1.65, 44.19], [-10.01, 4.73, 44.19], [-4.38, 3.46, 44.36], [-10.38, 2.92, 44.36], [-5.89, 1.3, 44.46], [-8.13, 4.8, 44.43], [-11.88, 5.08, 44.46], [-2.13, 1.59, 44.43], [-7.14, 0.37, 42.82], [-1.14, 0.36, 42.82], [-4.04, 4.27, 42.71], [-10.04, 2.12, 42.71], [-3.95, 0.49, 42.69], [-9.96, 0.24, 42.69], [-6.01, 4.27, 42.54], [-8.07, 2.26, 42.81], [-0.01, 2.11, 42.54], [-2.06, 4.13, 42.81], [-7.12, 3.21, 41.02], [-1.11, 3.18, 41.02], [-4.08, 1.37, 41.0], [-10.07, 5.03, 41.0], [-3.99, 3.28, 41.06], [-9.99, 3.12, 41.06], [-6.02, 1.34, 41.07], [-8.11, 5.11, 41.01], [-0.02, 5.05, 41.07], [-2.12, 1.28, 41.01], [-7.07, 0.36, 39.36], [-1.07, 0.36, 39.36], [-4.05, 4.15, 39.36], [-10.07, 2.24, 39.36], [-4.06, 0.39, 39.36], [-10.07, 0.34, 39.36], [-6.01, 4.14, 39.37], [-8.11, 2.25, 39.36], [-0.02, 2.27, 39.36], [-2.1, 4.12, 39.36], [-7.06, 3.2, 37.69], [-1.06, 3.19, 37.68], [-4.06, 1.32, 37.68], [-10.06, 5.08, 37.69], [-4.06, 3.23, 37.68], [-10.06, 3.17, 37.69], [-6.02, 1.31, 37.69], [-8.11, 5.08, 37.69], [-0.01, 5.1, 37.68], [-2.1, 1.28, 37.68], [-7.07, 0.36, 36.01], [-1.07, 0.36, 36.0], [-4.05, 4.15, 36.01], [-10.07, 2.24, 36.01], [-4.06, 0.39, 36.01], [-10.07, 0.34, 36.01], [-6.01, 4.14, 36.01], [-8.11, 2.25, 36.01], [-0.02, 2.27, 36.0], [-2.1, 4.12, 36.0], [-7.06, 3.2, 34.33], [-1.06, 3.19, 34.32], [-4.06, 1.32, 34.33], [-10.06, 5.08, 34.33], [-4.06, 3.23, 34.33], [-10.06, 3.17, 34.33], [-6.02, 1.31, 34.33], [-8.11, 5.08, 34.33], [-0.01, 5.1, 34.32], [-2.1, 1.28, 34.32], [-7.07, 0.36, 32.65], [-1.07, 0.36, 32.64], [-4.05, 4.15, 32.65], [-10.07, 2.24, 32.65], [-4.06, 0.39, 32.65], [-10.07, 0.34, 32.65], [-6.01, 4.14, 32.65], [-8.11, 2.25, 32.65], [-0.02, 2.27, 32.64], [-2.1, 4.12, 32.64], [-6.98, 3.16, 30.95], [-1.09, 3.2, 30.98], [-4.05, 1.36, 30.93], [-10.03, 5.01, 31.02], [-4.11, 3.26, 30.98], [-10.06, 3.08, 30.9], [-6.0, 1.24, 30.97], [-8.11, 5.03, 30.99], [-11.95, 5.02, 31.09], [-2.11, 1.3, 30.94], [-7.09, 0.27, 29.29], [-0.77, 0.34, 29.37], [-4.1, 4.35, 29.37], [-10.02, 2.13, 29.26], [-4.2, 0.61, 29.11], [-10.23, 0.29, 29.38], [-6.02, 4.13, 29.25], [-7.97, 2.16, 29.24], [-0.19, 2.32, 29.14], [-2.13, 4.43, 29.54], [-7.36, 3.18, 27.44], [-1.51, 3.34, 27.74], [-4.11, 1.67, 27.5], [-10.13, 4.75, 27.72], [-3.71, 3.36, 27.93], [-9.87, 2.89, 27.62], [-5.78, 1.57, 26.65], [-8.24, 5.11, 27.74], [-0.01, 4.95, 27.72], [-2.4, 1.54, 26.59]], "largest_force_eV_per_A": 0.078}, "notes_on_the_results": {"warnings": ["BaTiO₃'s bare levels, and so the dipole, are those of its partly filled plane, and may be far from a real surface's. So may the line-up, where the crystals hardly bond."]}, "run_times": ["structure search with the learned potential PET-MAD and D3 (215 atoms): 716 s on 16 vCPUs (Intel Xeon).", "r²SCAN+rVV10 potentials and edges of a bulk crystal in our DFT code, 2 runs (5 to 10 atoms): 6 to 8 s each on 16 vCPUs (AMD EPYC, Intel Xeon).", "HSE06 band edges of a bulk crystal in our DFT code, 2 runs (5 to 10 atoms): 6 to 8 s each on 16 vCPUs (AMD EPYC).", "r²SCAN+rVV10 relaxation of a slab in our DFT code, 3 runs (105 to 215 atoms): 113 to 805 s each on 16 vCPUs (Intel Xeon).", "r²SCAN+rVV10 single point of a slab in our DFT code, 3 runs (105 to 215 atoms): 96 to 219 s each on 16 vCPUs (Intel Xeon)."]}